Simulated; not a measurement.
{"property": "segregation of a dopant, solute or vacancy to a planar fault", "host": "Os", "host_structure": "hcp", "fault": "I2 stacking fault on (0 0 0 1)", "guest": "interstitial B", "series": ["Interstitials at the I2 stacking fault on (0 0 0 1) in hcp Os"], "definition": "A segregation energy is that of the cell with the guest at a site, less that with it at the reference, 10.8 Å from the fault's middle. A negative one means that the fault binds the guest.", "method": "r²SCAN, with plane waves and PAW, in a fixed periodic cell of 144 sites, in which the faults lie 26 Å apart and the guest 9.5 Å from its images. The learned potential PET-MAD, which knows no charge, relaxed 13 starts, in the empty spheres near the fault and far from it. r²SCAN relaxed every atom from 4 starts, among them the potential's lowest forms, keeping each start's symmetry. The plane waves faded out smoothly about a cutoff of 540 eV, with Gaussian smearing of 0.2 eV, and energies are taken to zero width. It was relaxed on 4×4×1 k-points, and its energy is on 7×7×2. The DFT code's search for lower electronic states ran on each final structure, on the coarser mesh, and included magnetic ones. PBEsol and RPBE repeated the main sites as single points on r²SCAN's structures, at 330 and 330 eV. The structures were scaled by 0.997 for PBEsol and 1.010 for RPBE, which brings the pure host to that functional's own volume. There is no spin–orbit coupling, and no vibration or temperature. Neighbours are listed out to 3.26 Å, or to 1.22 times the nearest one's distance if that is more.", "known_errors": "These segregation energies haven't been checked against measurements. Wider or longer cells, or denser k-meshes, moved the energies of ten substitutional solutes in nonmagnetic elemental metals by 0.005 eV (5%) on average, and at most by 0.02. Larger cells weren't tried in compounds. A search with three times the starts and no symmetry changed one of 13 cases drawn at random, none of them an interstitial, by over 0.01 eV. That was Ni in TiN, by 0.06, which can leave its site in several directions. A metal's expansion is an estimate, corrected by the finer mesh's stress and a guessed stiffness, and can differ by 0.05 Å from its relaxed structure's.", "segregation_energy_on_the_lowest_site_found_in_the_fault's_own_layers_eV": {"r2SCAN": -1.833, "PBEsol": -1.758, "RPBE": -1.686}, "agreement": "The methods agree on the sign. They span 0.147, or 8% of their mean size.", "sites": [{"height_ang": 0.0, "segregation_energy_eV": {"r2SCAN": -1.833, "PBEsol": -1.758, "RPBE": -1.686}, "r2SCAN": {"neighbours_ang": "6 Os at 2.076", "bader_charge_e": -0.17, "segregation_on_the_coarser_mesh_eV": -1.899}}, {"height_ang": -2.07, "segregation_energy_eV": {"r2SCAN": -0.936}, "r2SCAN": {"neighbours_ang": "3 Os at 2.028, 3 Os at 2.088, 1 Os at 3.244", "bader_charge_e": -0.16, "segregation_on_the_coarser_mesh_eV": -0.981}}, {"height_ang": -4.37, "segregation_energy_eV": {"r2SCAN": 0.096}, "r2SCAN": {"neighbours_ang": "5 Os at 2.030, 1 Os at 2.035", "bader_charge_e": -0.2, "segregation_on_the_coarser_mesh_eV": 0.105}}, {"height_ang": -10.84, "role": "the reference", "stands_at_eV": 0.0, "r2SCAN": {"neighbours_ang": "6 Os at 2.035", "bader_charge_e": -0.21}}], "relaxation_volume_at_the_reference_from_the_cell's_pressure_r2SCAN_ang3": 8.2, "clean_fault_r2SCAN": {"energy_mJ_per_m2": 810, "expansion_along_the_normal_ang": 0.08, "volume_for_each_site_ang3": 14.06}, "perfect_crystal_r2SCAN": {"space_group": "P6_3/mmc (194)", "unstrained_cell_to_which_the_indices_refer": {"a_ang": 2.738, "b_ang": 2.738, "c_ang": 4.318, "alpha": 90.0, "beta": 90.0, "gamma": 120.0}, "bulk_modulus_at_fixed_shape_and_sites_GPa": 427}, "structures_r2SCAN": {"about": "The atoms are those nearest the guest, in Å from it, with z along the fault's normal.", "cell_ang": [[8.214, -4.743, 0.0], [0.0, 9.485, 0.0], [-1.369, -0.79, 25.987]], "at_a_height_of_0.0_ang": ["B 0.000 0.000 0.000", "Os 1.469 0.848 -1.192", "Os -1.469 -0.848 1.192", "Os -0.005 -1.702 -1.191", "Os 1.476 -0.847 1.191", "Os -1.476 0.847 -1.191", "Os 0.005 1.702 1.191", "Os 0.001 0.001 -3.317", "Os -0.001 -0.001 3.317", "Os 0.004 -3.186 1.142", "Os 2.757 -1.596 -1.142", "Os -2.757 1.596 1.142", "Os -0.004 3.186 -1.142", "Os 2.765 1.596 1.143", "Os -2.765 -1.596 -1.143", "Os 1.380 -2.373 -3.303", "Os 1.365 -2.381 3.303", "Os -1.365 2.381 -3.303", "Os -1.380 2.373 3.303", "Os 1.379 2.373 3.305", "Os 2.744 0.008 3.305", "Os -1.379 -2.373 -3.305", "Os -2.744 -0.008 -3.305", "Os 1.367 2.382 -3.304", "Os 2.746 -0.007 -3.304", "Os -1.367 -2.382 3.304", "Os -2.746 0.007 3.304", "Os 2.736 3.146 -1.128", "Os -4.093 -0.797 1.128", "Os 4.093 0.797 -1.128"], "at_the_reference": ["B 0.000 0.000 0.000", "Os -1.466 0.846 -1.129", "Os -0.001 -1.692 -1.129", "Os 1.467 0.847 -1.128", "Os 0.000 1.687 1.140", "Os 1.461 -0.844 1.140", "Os -1.463 -0.844 1.139", "Os 2.760 -1.593 -1.092", "Os 0.000 3.187 -1.092", "Os -2.761 -1.594 -1.093", "Os 2.760 1.593 1.104", "Os -0.001 -3.187 1.104", "Os -2.761 1.593 1.104", "Os -1.376 -0.794 -3.252", "Os 0.000 1.588 -3.252", "Os 1.375 -0.794 -3.252", "Os -1.376 0.795 3.263", "Os 0.000 -1.589 3.263", "Os 1.376 0.795 3.263", "Os -2.743 3.156 -1.077", "Os 1.362 -3.954 -1.077", "Os 4.106 0.798 -1.076", "Os 2.744 3.156 -1.076", "Os -1.362 3.954 1.087", "Os 2.743 -3.156 1.087", "Os -2.745 -3.157 1.087", "Os -4.106 -0.799 1.087", "Os 0.000 -3.181 -3.274", "Os -2.754 1.590 -3.274", "Os 2.755 1.591 -3.274"]}, "run_times": ["r²SCAN relaxation of the perfect crystal, in the DFT code (2 atoms): 24 s on 8 vCPUs (AMD EPYC).", "r²SCAN relaxation of a fault, with single points of it and of the perfect crystal, in the DFT code (12 atoms): 602 s on 16 vCPUs (AMD EPYC 9755).", "a search of a guest's sites and forms on the learned potential PET-MAD (144 atoms): 71 s on 16 vCPUs (Intel Xeon).", "r²SCAN runs of the wide cell without a guest, in the DFT code, 2 runs (144 atoms): 692 to 1,464 s each on 16 vCPUs (AMD EPYC 9755, Intel Xeon).", "r²SCAN relaxation and single point of a guest at one site, in the DFT code, 4 runs (145 atoms): 2,843 to 6,511 s each on 16 vCPUs (AMD EPYC, AMD EPYC 9755, Intel Xeon).", "PBEsol search for the perfect crystal's volume, in the DFT code (2 atoms): 12 s on 8 vCPUs (AMD EPYC).", "PBEsol single points on r²SCAN's structures, in the DFT code, 2 runs (145 atoms): 936 to 1,451 s each on 16 vCPUs (AMD EPYC 9755).", "RPBE search for the perfect crystal's volume, in the DFT code (2 atoms): 15 s on 8 vCPUs (AMD EPYC).", "RPBE single points on r²SCAN's structures, in the DFT code, 2 runs (145 atoms): 1,037 to 1,809 s each on 16 vCPUs (AMD EPYC 9755)."]}